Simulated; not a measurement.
{"material": "amorphous Si₉₄Ti₆ oxynitride with 12% N", "family": "silicate, aluminate and oxynitride glasses", "design": {"Al": 0, "Mg": 0, "Sr": 0, "La": 0, "Y": 0, "Sc": 0, "Ta": 0, "Ti": 6, "nitrogen": 12}, "nominal_atomic_percent": {"Si": 32.56, "Ti": 2.08, "O": 57.52, "N": 7.84}, "method": "One small cell of this glass, which a learned potential quenched from the melt. r²SCAN in the DFT code relaxed the atoms without spin, in a cell whose volume the potential had set, and HSE06 was run on the result. A gap lies between a cell's highest filled and lowest empty levels at Γ, so tail and defect states count. The formation energy is from the elements' crystals and O₂ and N₂ molecules, with no correction. The quench is many orders of magnitude faster than any real melt's, and the glass has no hydrogen or pores, so a deposited film may be denser or lighter. This composition may crystallise, unmix or lose nitrogen when it is really melted.", "check_against_measurements": "None of these values has been checked against measurements.", "atoms_in_the_cell": {"N": 6, "O": 45, "Si": 26, "Ti": 1}, "shows_crystalline_order": false, "formation_energy_ev_per_atom": -2.631, "r2scan_gap_ev": 1.718, "hse06_gap_ev": 2.923, "relaxation": {"converged": true, "steps": 7, "energy_change_ev": -0.113, "largest_force_left_ev_per_angstrom": 0.036}, "structure_from_the_learned_potential": {"cubic_cell_side_angstrom": 10.423, "positions_angstrom": {"N": [[9.689, 5.242, 7.625], [2.075, 5.138, 8.285], [8.331, 7.036, 9.672], [10.069, 0.542, 10.259], [0.869, 3.138, 9.24], [6.772, 2.081, 3.202]], "O": [[0.411, 3.864, 5.477], [8.903, 3.69, 2.755], [2.812, 8.141, 2.135], [4.622, 5.916, 8.049], [6.113, 2.647, 9.282], [6.817, 5.411, 3.224], [0.571, 0.9, 7.743], [7.366, 9.717, 4.196], [3.83, 2.035, 2.859], [4.903, 8.773, 3.678], [5.713, 9.182, 6.129], [8.813, 2.228, 8.55], [3.547, 2.477, 8.361], [5.541, 0.952, 7.492], [5.093, 0.829, 4.68], [5.513, 3.646, 7.0], [5.908, 7.884, 10.268], [9.289, 10.009, 6.221], [7.984, 4.425, 9.623], [2.584, 7.778, 4.607], [7.104, 5.79, 7.486], [0.569, 6.602, 5.662], [4.948, 3.741, 4.219], [0.074, 5.656, 10.195], [10.339, 8.928, 8.55], [8.928, 5.454, 4.708], [1.135, 2.782, 2.95], [7.828, 9.601, 0.435], [1.298, 9.079, 6.379], [1.84, 9.472, 10.387], [2.12, 0.27, 2.27], [3.513, 4.438, 10.091], [7.911, 1.982, 0.501], [8.946, 0.742, 2.38], [5.474, 5.862, 5.534], [1.757, 1.461, 4.757], [10.415, 8.757, 4.141], [9.032, 6.189, 1.974], [4.305, 6.225, 3.267], [10.185, 8.216, 0.696], [7.081, 9.278, 8.373], [4.462, 9.178, 8.455], [4.186, 9.642, 0.62], [3.397, 7.224, 9.888], [9.466, 1.79, 4.435]], "Si": [[10.329, 1.723, 8.987], [0.539, 2.575, 4.5], [3.688, 7.718, 3.438], [4.453, 8.48, 9.914], [8.266, 5.674, 8.578], [8.424, 5.212, 3.154], [7.343, 8.453, 9.768], [0.153, 9.84, 7.214], [2.542, 3.56, 9.041], [0.278, 9.367, 10.075], [5.712, 9.771, 7.611], [9.507, 6.741, 0.499], [8.357, 2.186, 3.118], [8.644, 0.552, 0.761], [5.398, 5.272, 4.019], [3.413, 5.806, 9.122], [10.072, 5.294, 5.885], [5.153, 2.416, 8.006], [5.656, 5.279, 7.009], [5.767, 9.774, 4.624], [2.72, 9.528, 1.317], [1.103, 8.038, 5.149], [5.241, 2.19, 3.727], [2.324, 1.612, 3.162], [7.681, 2.841, 9.571], [0.477, 4.853, 8.815]], "Ti": [[9.123, 10.059, 4.411]]}}, "structure_relaxed_by_dft": {"cubic_cell_side_angstrom": 10.423, "positions_angstrom": {"N": [[9.682, 5.228, 7.608], [2.083, 5.153, 8.293], [8.328, 7.045, 9.653], [10.074, 0.534, 10.259], [0.895, 3.153, 9.219], [6.755, 2.106, 3.138]], "O": [[0.405, 3.873, 5.417], [8.931, 3.68, 2.76], [2.805, 8.128, 2.164], [4.627, 5.962, 8.038], [6.141, 2.642, 9.253], [6.798, 5.353, 3.202], [0.608, 0.885, 7.775], [7.373, 9.693, 4.268], [3.835, 1.991, 2.854], [4.885, 8.787, 3.701], [5.676, 9.154, 6.154], [8.847, 2.235, 8.548], [3.55, 2.475, 8.356], [5.544, 0.968, 7.458], [5.122, 0.841, 4.701], [5.493, 3.664, 6.998], [5.908, 7.897, 10.272], [9.312, 10.044, 6.255], [7.987, 4.432, 9.618], [2.588, 7.771, 4.633], [7.101, 5.793, 7.477], [0.551, 6.594, 5.651], [4.919, 3.719, 4.235], [0.07, 5.661, 10.174], [10.354, 8.911, 8.566], [8.901, 5.456, 4.696], [1.156, 2.781, 2.91], [7.842, 9.6, 0.428], [1.301, 9.06, 6.401], [1.836, 9.445, 10.411], [2.099, 0.251, 2.291], [3.583, 4.445, 10.044], [7.925, 1.99, 0.486], [8.953, 0.748, 2.369], [5.498, 5.865, 5.512], [1.72, 1.458, 4.74], [10.4, 8.79, 4.18], [8.998, 6.169, 1.954], [4.305, 6.217, 3.274], [10.179, 8.194, 0.711], [7.063, 9.302, 8.383], [4.452, 9.218, 8.491], [4.179, 9.634, 0.657], [3.411, 7.232, 9.912], [9.454, 1.789, 4.425]], "Si": [[10.353, 1.731, 8.996], [0.527, 2.584, 4.441], [3.69, 7.705, 3.457], [4.449, 8.497, 9.937], [8.26, 5.672, 8.566], [8.406, 5.186, 3.141], [7.333, 8.462, 9.763], [0.182, 9.835, 7.247], [2.57, 3.589, 9.019], [0.273, 9.348, 10.097], [5.692, 9.788, 7.624], [9.49, 6.726, 0.489], [8.337, 2.185, 3.095], [8.644, 0.559, 0.759], [5.388, 5.245, 4.016], [3.432, 5.83, 9.116], [10.054, 5.282, 5.855], [5.15, 2.429, 7.999], [5.647, 5.289, 6.997], [5.754, 9.771, 4.662], [2.714, 9.516, 1.344], [1.098, 8.032, 5.161], [5.244, 2.183, 3.712], [2.317, 1.605, 3.16], [7.703, 2.842, 9.552], [0.486, 4.861, 8.793]], "Ti": [[9.119, 10.08, 4.466]]}}, "run_times": ["a learned potential's quench at 7 K/ps in LAMMPS, 4 melts to a run, 4 runs (396 to 404 atoms): 4,677 to 4,785 s each on 4 vCPUs (AMD EPYC).", "a learned potential's quench of 6 small cells in LAMMPS (78 atoms): 221 s on 4 vCPUs (AMD EPYC).", "r²SCAN relaxation, 6 runs (78 atoms): 29 to 72 s each on 16 vCPUs (AMD EPYC, Intel Xeon).", "r²SCAN single point, 6 runs (78 atoms): 8 to 29 s each on 16 vCPUs (AMD EPYC, Intel Xeon).", "HSE06 single point, 6 runs (78 atoms): 29 to 124 s each on 16 vCPUs (AMD EPYC, Intel Xeon)."]}